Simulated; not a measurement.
{"material": "P2/c ScTaO₄(110) on F-43m CdSe(110)", "family": "junctions of semiconductors and insulators", "design": {"substrate": "CdSe F-43m", "film": "ScTaO4", "fit": 1}, "method": "One abrupt interface between two stoichiometric slabs in vacuum, at 0 K, with the film strained to the substrate. Indices are on the axes of each space group's standard setting. Each crystal was relaxed beforehand in r²SCAN+rVV10 in VASP. The learned potential PET-MAD ranked its faces and endings, and with D3 chose the arrangement, and but for magnetic metals and some other magnets set the film's thinning and inner displacements and each slab's far face, which DFT holds as they are. r²SCAN+rVV10 in our DFT code (PAW, 480 eV, dipole correction) relaxed up to 6 Å on each side of the interface, and the same atoms of each slab alone, for up to three pairs of endings. The values are those of the pair with the highest work of separation less the cost of its two cuts, which is the potential's less what the bare slabs gain in DFT. Band edges are those of the unstrained bulk crystals in HSE06, plus any spin–orbit shift from r²SCAN in VASP, lined up by the atoms' potentials in each slab's middle, and followed to the interface along any field there.", "check_against_measurements": {"summary": "The valence offsets were compared with published measurements on 103 pairs, whatever face was measured, and the conduction offsets on 40, many of them derived from measured gaps. They were 0.91 and 0.93 eV off (root mean square). Half of the valence offsets were within 0.38 eV, but 19 missed by over 1 eV, and the worst by 3.9 eV. Sorted afterwards, those with a face that is said to be made neutral by a partly filled plane, or with a warning of a field, did no better than predicting no change, and those with a gap of over 6 eV were about 1.2 eV off. The work and the dipole are unchecked. About a fifth of the library was added after this comparison: most of its magnets, ordered alloys and semimetals, every crystal of over 24 atoms, and those with Pr, Nd or a noble gas.", "properties": {"valence offset": {"bar": "missed, with a mean error in a change of 0.92 eV, against a bar of 0.35 and 1.76 for predicting no change", "least_change_taken_as_resolved": "0.95 eV"}, "conduction offset": {"bar": "missed, with a mean error in a change of 0.70 eV, against a bar of 0.35 and 1.42 for predicting no change", "least_change_taken_as_resolved": "0.95 eV"}}}, "known_limit": "Our DFT code often warns that a k-mesh, which is shifted off Γ, lacks the crystal's symmetry. For 107 bulk crystals with that warning, the HSE06 gaps were within 0.1 eV of VASP's. Its effect on the slabs is untested.", "warnings": ["Nothing tests how far the two crystals would react in time, or whether this interface could be grown. Other faces, endings or oxygen contents can give very different values."], "substrate": {"formula": "CdSe", "space_group": "F-43m", "lattice_lengths_A": [6.111, 6.111, 6.111], "face": "(110)", "cells_in_the_ending": 1, "outer_planes_before_relaxing": "CdSe, CdSe at 2.2 Å", "on_the_relaxed_bare_face": "each element's outermost atom lies at a depth of 0.0 Å for Se and 0.7 Å for Cd", "hse06_gap_eV": 1.39, "r2scan_rvv10_gap_without_spin_orbit_coupling_eV": 1.01, "spin_orbit_coupling_included": true, "bare_ionisation_energy_eV": 6.18, "bare_electron_affinity_eV": 4.79}, "film": {"formula": "ScTaO4", "space_group": "P2/c", "lattice_lengths_A": [4.803, 5.675, 5.108], "face": "(110)", "cells_in_the_ending": 1, "outer_planes_before_relaxing": "ScTaO₂, O₂ at 0.8 Å, O₂ at 2.0 Å, ScTaO₂ at 2.7 Å", "on_the_relaxed_bare_face": "each element's outermost atom lies at a depth of 0.0 Å for O, 0.6 Å for Sc and 0.7 Å for Ta", "note": "The lattice lengths are the unstrained crystal's, and the bare levels the strained film's.", "hse06_gap_eV": 5.79, "r2scan_rvv10_gap_without_spin_orbit_coupling_eV": 4.66, "spin_orbit_coupling_included": true, "bare_ionisation_energy_eV": 8.11, "bare_electron_affinity_eV": 2.32}, "fit": "2 cells of ScTaO₄(110) on 3 of CdSe(110), with [1-10] along [1-1-2], in 79.2 Å² and 186 atoms; the film is strained by +3.8% and +0.4% in the plane and −1.7% along its normal", "values": {"valence_offset_eV": -2.26, "conduction_offset_eV": 2.14, "work_of_separation_J_per_m2": 0.43, "shortest_distance_across_A": 2.26, "interface_dipole_eV": -0.34, "alignment": "straddling (type I), with the lower conduction edge in CdSe and the higher valence edge in CdSe"}, "standard_errors": {}, "definitions": {"valence_offset_eV": "The film's valence edge less the substrate's.", "conduction_offset_eV": "The film's conduction edge less the substrate's.", "work_of_separation_J_per_m2": "The energy to part the interface into two relaxed slabs, with the film still strained.", "shortest_distance_across_A": "The shortest distance between an atom of the substrate and one of the film.", "interface_dipole_eV": "How far joining raises the film's levels against the substrate's, from where a common vacuum level puts them."}, "search": ["the learned potential PET-MAD, with D3's dispersion, relaxed 32 placings, and has a work of separation of 0.43 J/m² for this one", "CdSe ends, before relaxing and in one cell of its face, in CdSe, CdSe at 2.2 Å", "ScTaO₄ ends, before relaxing and in one cell of its face, in ScTaO₂, O₂ at 0.8 Å, O₂ at 2.0 Å, ScTaO₂ at 2.7 Å"], "other_endings": [], "bonding": "shortest distance across 2.26 Å (O–Cd, the film's atom first); contacts within 1.17 times their covalent radii and 0.7 Å of both atoms' shortest: O–Cd 2.5 per nm² at 2.26–2.33 Å, Sc–Se 1.3 per nm² at 2.77 Å, Ta–Se 1.3 per nm² at 3.02 Å", "structure": {"cell_A": [[4.321, 6.111, 0.0], [-8.642, 6.111, 0.0], [0.0, 0.0, 56.0]], "symbols": "Cd Se Cd Se Cd Se Cd Se Cd Se Cd Se Cd Se Cd Se Cd Se Cd Se Cd Se Cd Se Cd Se Cd Se Cd Se Cd Se Cd Se Cd Se Cd Se Cd Se Cd Se Cd Se Cd Se Cd Se Cd Se Cd Se Cd Se Cd Se Cd Se Cd Se Cd Se Cd Se Cd Se O O Sc Ta O O O O Ta Sc O O O O Sc Ta O O O O Ta Sc O O O O Sc Ta O O O O Ta Sc O O O O Sc Ta O O O O Sc Ta O O O O Sc Ta O O O O Ta Sc O O O O Sc Ta O O O O Ta Sc O O O O Sc Ta O O O O Ta Sc O O O O Sc Ta O O O O Ta Sc O O O O Sc Ta O O O O Sc Ta O O O O Sc Ta O O O O Ta Sc O O", "substrate_atoms": 66, "positions_from_the_learned_potential_A": [[-4.32, 6.59, 7.82], [-2.15, 7.8, 7.09], [-2.16, 9.18, 9.31], [-4.32, 10.71, 9.48], [-4.32, 6.15, 11.64], [-2.16, 7.68, 11.55], [-2.16, 9.17, 13.74], [-4.32, 10.69, 13.74], [-4.32, 6.11, 15.9], [-2.16, 7.64, 15.9], [-2.16, 9.17, 18.06], [-4.32, 10.69, 18.06], [-4.32, 6.11, 20.22], [-2.16, 7.64, 20.22], [-2.16, 9.17, 22.38], [-4.32, 10.69, 22.38], [-4.3, 6.15, 24.49], [-2.15, 7.67, 24.55], [-2.13, 9.18, 26.74], [-4.25, 10.76, 26.69], [-4.21, 6.6, 28.23], [-2.15, 7.88, 28.98], [0.0, 0.48, 7.82], [-6.48, 7.8, 7.09], [2.17, 3.07, 9.31], [0.0, 4.6, 9.48], [0.01, 0.04, 11.64], [-6.48, 7.68, 11.55], [2.16, 3.06, 13.74], [-0.0, 4.58, 13.74], [0.0, 0.0, 15.9], [-6.48, 7.64, 15.9], [2.16, 3.06, 18.06], [-0.0, 4.58, 18.06], [-0.0, 0.0, 20.22], [-6.48, 7.64, 20.22], [2.16, 3.06, 22.38], [-0.0, 4.58, 22.38], [0.02, 0.04, 24.52], [-6.46, 7.69, 24.57], [2.2, 3.24, 26.66], [-0.09, 4.53, 26.7], [0.1, 0.15, 28.77], [-6.43, 7.8, 28.79], [0.0, 6.59, 7.82], [-2.15, 1.69, 7.09], [-2.16, 3.07, 9.31], [-4.32, 4.6, 9.48], [0.01, 6.15, 11.64], [-2.16, 1.57, 11.55], [-2.16, 3.06, 13.74], [-4.32, 4.58, 13.74], [0.0, 6.11, 15.9], [2.16, 7.64, 15.9], [-2.16, 3.06, 18.06], [-4.32, 4.58, 18.06], [0.0, 6.11, 20.22], [-2.16, 1.53, 20.22], [-2.16, 3.06, 22.38], [-4.32, 4.58, 22.38], [-0.02, 6.09, 24.55], [2.14, 7.62, 24.54], [-2.19, 2.92, 26.8], [-4.26, 4.58, 26.63], [-0.14, 6.27, 28.61], [2.15, 7.51, 28.91], [3.1, 5.46, 48.84], [0.38, 2.45, 48.91], [1.81, 3.88, 48.27], [-0.64, 1.03, 48.18], [-2.26, 1.73, 47.74], [-5.68, 8.55, 47.65], [0.3, 0.73, 46.58], [1.11, 4.75, 46.56], [-5.14, 8.11, 45.92], [-3.01, 11.24, 45.91], [-5.46, 6.26, 45.71], [-4.83, 10.26, 45.7], [-6.74, 8.76, 44.95], [2.5, 6.68, 44.94], [0.03, 1.75, 44.7], [2.22, 4.82, 44.76], [-4.01, 8.08, 44.16], [-7.7, 6.07, 44.04], [2.88, 4.46, 43.01], [-0.77, 2.42, 42.91], [-7.02, 5.65, 42.32], [-4.85, 8.74, 42.35], [-3.02, 9.9, 42.15], [-6.71, 7.8, 42.13], [0.04, 0.21, 41.34], [0.66, 4.22, 41.32], [2.5, 5.38, 41.12], [0.35, 2.36, 41.15], [-5.9, 5.59, 40.56], [-5.23, 9.66, 40.46], [1.01, 1.95, 39.41], [1.68, 6.02, 39.31], [-4.57, 9.26, 38.72], [-6.71, 6.24, 38.75], [-4.88, 7.4, 38.55], [-4.26, 11.4, 38.53], [2.5, 3.81, 37.73], [-1.2, 1.71, 37.71], [0.63, 2.87, 37.52], [2.81, 5.96, 37.54], [-3.44, 9.2, 36.95], [-7.1, 7.16, 36.85], [3.49, 5.55, 35.83], [-0.2, 3.54, 35.71], [-4.26, 9.86, 35.18], [-6.44, 6.78, 35.11], [-6.72, 4.92, 34.93], [-6.12, 8.95, 34.92], [0.61, 1.34, 34.15], [1.26, 5.36, 34.14], [3.11, 6.5, 33.98], [0.93, 3.5, 33.95], [-5.36, 6.82, 33.27], [-4.58, 10.86, 33.34], [1.43, 3.05, 32.21], [2.4, 6.96, 32.17], [-3.62, 10.4, 31.79], [-6.11, 7.73, 31.53], [-4.58, 8.96, 31.11], [-7.73, 5.87, 30.85], [-1.22, 8.52, 48.84], [-3.94, 5.5, 48.91], [-2.51, 6.93, 48.27], [-4.96, 4.09, 48.18], [-6.59, 4.78, 47.74], [-1.36, 5.49, 47.65], [-4.02, 3.79, 46.58], [-3.21, 7.81, 46.56], [-0.82, 5.06, 45.92], [1.31, 8.18, 45.91], [-1.14, 3.2, 45.71], [-0.51, 7.21, 45.7], [-2.42, 5.71, 44.95], [-1.82, 9.73, 44.94], [-4.29, 4.81, 44.7], [-2.11, 7.88, 44.76], [0.31, 5.02, 44.16], [-3.38, 3.01, 44.04], [-1.44, 7.51, 43.01], [-5.09, 5.48, 42.91], [-2.7, 2.6, 42.32], [-0.53, 5.69, 42.35], [1.3, 6.85, 42.15], [-2.39, 4.75, 42.13], [-4.28, 3.26, 41.34], [-3.66, 7.28, 41.32], [-1.82, 8.43, 41.12], [-3.97, 5.42, 41.15], [-1.58, 2.54, 40.56], [-0.91, 6.61, 40.46], [-3.31, 5.01, 39.41], [-2.64, 9.08, 39.31], [-0.25, 6.2, 38.72], [-2.39, 3.18, 38.75], [-0.56, 4.34, 38.55], [0.07, 8.35, 38.53], [-1.82, 6.87, 37.73], [-5.52, 4.77, 37.71], [-3.69, 5.93, 37.52], [-1.51, 9.02, 37.54], [0.88, 6.14, 36.95], [-2.78, 4.1, 36.85], [-0.84, 8.59, 35.82], [-4.53, 6.61, 35.7], [0.06, 6.8, 35.14], [-2.12, 3.75, 35.11], [-2.42, 1.89, 34.93], [-1.82, 5.92, 34.9], [-3.7, 4.42, 34.16], [-3.1, 8.44, 34.1], [-1.18, 9.53, 33.94], [-3.43, 6.58, 33.91], [-0.99, 3.81, 33.33], [-0.19, 7.8, 33.22], [-2.84, 6.19, 32.2], [-1.88, 9.96, 32.14], [0.8, 7.6, 31.62], [-1.69, 4.71, 31.67], [-0.21, 6.03, 30.93], [-3.07, 3.28, 31.23]], "relaxed_positions_A": [[-4.32, 6.59, 7.82], [-2.15, 7.8, 7.09], [-2.16, 9.18, 9.31], [-4.32, 10.71, 9.48], [-4.32, 6.15, 11.64], [-2.16, 7.68, 11.55], [-2.16, 9.17, 13.74], [-4.32, 10.69, 13.74], [-4.32, 6.11, 15.9], [-2.16, 7.64, 15.9], [-2.16, 9.17, 18.06], [-4.32, 10.69, 18.06], [-4.32, 6.11, 20.22], [-2.16, 7.64, 20.22], [-2.16, 9.17, 22.38], [-4.32, 10.69, 22.38], [-4.3, 6.14, 24.5], [-2.15, 7.67, 24.56], [-2.13, 9.18, 26.74], [-4.25, 10.76, 26.69], [-4.19, 6.59, 28.26], [-2.14, 7.9, 29.0], [0.0, 0.48, 7.82], [-6.48, 7.8, 7.09], [2.17, 3.07, 9.31], [0.0, 4.6, 9.48], [0.01, 0.04, 11.64], [-6.48, 7.68, 11.55], [2.16, 3.06, 13.74], [0.0, 4.58, 13.74], [0.0, 0.0, 15.9], [-6.48, 7.64, 15.9], [2.16, 3.06, 18.06], [0.0, 4.58, 18.06], [0.0, 0.0, 20.22], [-6.48, 7.64, 20.22], [2.16, 3.06, 22.38], [0.0, 4.58, 22.38], [0.02, 0.04, 24.52], [-6.46, 7.68, 24.56], [2.2, 3.23, 26.65], [-0.09, 4.52, 26.68], [0.09, 0.16, 28.78], [-6.43, 7.79, 28.78], [0.0, 6.59, 7.82], [-2.15, 1.69, 7.09], [-2.16, 3.07, 9.31], [-4.32, 4.6, 9.48], [0.01, 6.15, 11.64], [-2.16, 1.57, 11.55], [-2.16, 3.06, 13.74], [-4.32, 4.58, 13.74], [0.0, 6.11, 15.9], [2.16, 7.64, 15.9], [-2.16, 3.06, 18.06], [-4.32, 4.58, 18.06], [0.0, 6.11, 20.22], [-2.16, 1.53, 20.22], [-2.16, 3.06, 22.38], [-4.32, 4.58, 22.38], [-0.02, 6.1, 24.54], [2.14, 7.62, 24.54], [-2.2, 2.91, 26.78], [-4.27, 4.58, 26.65], [-0.14, 6.27, 28.6], [2.14, 7.52, 28.91], [3.1, 5.45, 48.84], [0.38, 2.44, 48.91], [1.8, 3.87, 48.27], [-0.65, 1.02, 48.18], [-2.27, 1.72, 47.74], [-5.68, 8.54, 47.65], [0.3, 0.72, 46.58], [1.11, 4.74, 46.57], [-5.14, 8.1, 45.93], [-3.01, 11.23, 45.91], [-5.47, 6.25, 45.72], [-4.83, 10.25, 45.7], [-6.74, 8.75, 44.95], [2.5, 6.66, 44.94], [0.03, 1.74, 44.71], [2.21, 4.81, 44.76], [-4.02, 8.07, 44.16], [-7.7, 6.06, 44.04], [2.87, 4.45, 43.01], [-0.78, 2.41, 42.91], [-7.03, 5.64, 42.32], [-4.85, 8.73, 42.35], [-3.02, 9.89, 42.15], [-6.72, 7.79, 42.13], [0.04, 0.2, 41.34], [0.66, 4.21, 41.32], [2.49, 5.37, 41.12], [0.35, 2.35, 41.15], [-5.9, 5.58, 40.56], [-5.24, 9.65, 40.46], [1.01, 1.94, 39.41], [1.68, 6.01, 39.31], [-4.57, 9.25, 38.72], [-6.72, 6.23, 38.75], [-4.88, 7.38, 38.55], [-4.26, 11.39, 38.53], [2.5, 3.8, 37.73], [-1.2, 1.7, 37.71], [0.63, 2.86, 37.52], [2.8, 5.95, 37.55], [-3.45, 9.18, 36.95], [-7.1, 7.15, 36.85], [3.49, 5.55, 35.83], [-0.2, 3.53, 35.71], [-4.25, 9.85, 35.18], [-6.43, 6.77, 35.11], [-6.72, 4.92, 34.94], [-6.12, 8.95, 34.92], [0.61, 1.34, 34.16], [1.26, 5.35, 34.15], [3.11, 6.49, 33.98], [0.93, 3.49, 33.96], [-5.36, 6.82, 33.28], [-4.57, 10.85, 33.33], [1.44, 3.06, 32.21], [2.38, 6.97, 32.17], [-3.63, 10.39, 31.78], [-6.11, 7.73, 31.53], [-4.58, 8.93, 31.12], [-7.76, 5.87, 30.85], [-1.22, 8.5, 48.84], [-3.94, 5.49, 48.91], [-2.52, 6.92, 48.27], [-4.97, 4.08, 48.18], [-6.59, 4.77, 47.74], [-1.36, 5.48, 47.65], [-4.02, 3.78, 46.58], [-3.22, 7.8, 46.57], [-0.82, 5.04, 45.93], [1.31, 8.17, 45.91], [-1.14, 3.19, 45.72], [-0.51, 7.2, 45.7], [-2.42, 5.7, 44.95], [-1.82, 9.72, 44.94], [-4.29, 4.8, 44.71], [-2.11, 7.86, 44.76], [0.3, 5.01, 44.16], [-3.38, 3.0, 44.04], [-1.45, 7.5, 43.01], [-5.1, 5.46, 42.91], [-2.71, 2.59, 42.32], [-0.53, 5.68, 42.35], [1.3, 6.84, 42.15], [-2.39, 4.73, 42.13], [-4.28, 3.25, 41.34], [-3.66, 7.27, 41.32], [-1.83, 8.42, 41.12], [-3.98, 5.4, 41.15], [-1.58, 2.53, 40.56], [-0.91, 6.6, 40.46], [-3.31, 4.99, 39.41], [-2.64, 9.07, 39.31], [-0.25, 6.19, 38.72], [-2.4, 3.17, 38.75], [-0.56, 4.33, 38.55], [0.06, 8.34, 38.53], [-1.83, 6.86, 37.73], [-5.52, 4.76, 37.71], [-3.69, 5.92, 37.52], [-1.52, 9.01, 37.55], [0.88, 6.13, 36.95], [-2.78, 4.09, 36.85], [-0.85, 8.59, 35.82], [-4.53, 6.6, 35.71], [0.07, 6.8, 35.14], [-2.11, 3.75, 35.11], [-2.41, 1.89, 34.94], [-1.81, 5.92, 34.91], [-3.7, 4.42, 34.16], [-3.1, 8.43, 34.1], [-1.18, 9.53, 33.94], [-3.43, 6.57, 33.92], [-0.99, 3.81, 33.33], [-0.19, 7.79, 33.22], [-2.83, 6.18, 32.21], [-1.88, 9.99, 32.15], [0.79, 7.6, 31.61], [-1.69, 4.7, 31.65], [-0.21, 6.03, 30.92], [-3.09, 3.28, 31.22]], "largest_force_eV_per_A": 0.056}, "run_times": ["structure search with the learned potential PET-MAD and D3 (186 atoms): 410 s on 16 vCPUs (AMD EPYC).", "r²SCAN+rVV10 potentials and edges of a bulk crystal in our DFT code, 2 runs (2 to 12 atoms): 5 to 6 s each on 16 vCPUs (AMD EPYC, Intel Xeon).", "HSE06 band edges of a bulk crystal in our DFT code, 2 runs (2 to 12 atoms): 11 s each on 16 vCPUs (AMD EPYC, Intel Xeon).", "r²SCAN+rVV10 relaxation of a slab in our DFT code, 3 runs (66 to 186 atoms): 40 to 313 s each on 16 vCPUs (AMD EPYC, Intel Xeon).", "r²SCAN+rVV10 single point of a slab in our DFT code, 3 runs (66 to 186 atoms): 85 to 282 s each on 16 vCPUs (AMD EPYC)."]}